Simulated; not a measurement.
{"material": "6H SiC(0001)B on Fd-3m CoCr₂O₄(111)", "family": "junctions of semiconductors and insulators", "design": {"substrate": "CoCr2O4", "film": "SiC 6H", "fit": 1}, "method": "One abrupt interface between two stoichiometric slabs in vacuum, at 0 K, with the film strained to the substrate. Indices are on the axes of each space group's standard setting. Each crystal was relaxed beforehand in r²SCAN+rVV10 in VASP. The learned potential PET-MAD ranked its faces and endings, and with D3 chose the arrangement, and but for magnetic metals and some other magnets set the film's thinning and inner displacements and each slab's far face, which DFT holds as they are. r²SCAN+rVV10 in our DFT code (PAW, 480 eV, dipole correction) relaxed up to 6 Å on each side of the interface, and the same atoms of each slab alone, for up to three pairs of endings. The values are those of the pair with the highest work of separation less the cost of its two cuts, which is the potential's less what the bare slabs gain in DFT. Band edges are those of the unstrained bulk crystals in HSE06, plus any spin–orbit shift from r²SCAN in VASP, lined up by the atoms' potentials in each slab's middle, and followed to the interface along any field there.", "check_against_measurements": {"summary": "The valence offsets were compared with published measurements on 103 pairs, whatever face was measured, and the conduction offsets on 40, many of them derived from measured gaps. They were 0.91 and 0.93 eV off (root mean square). Half of the valence offsets were within 0.38 eV, but 19 missed by over 1 eV, and the worst by 3.9 eV. Sorted afterwards, those with a face that is said to be made neutral by a partly filled plane, or with a warning of a field, did no better than predicting no change, and those with a gap of over 6 eV were about 1.2 eV off. The work and the dipole are unchecked. About a fifth of the library was added after this comparison: most of its magnets, ordered alloys and semimetals, every crystal of over 24 atoms, and those with Pr, Nd or a noble gas.", "properties": {"valence offset": {"bar": "missed, with a mean error in a change of 0.92 eV, against a bar of 0.35 and 1.76 for predicting no change", "least_change_taken_as_resolved": "0.95 eV"}, "conduction offset": {"bar": "missed, with a mean error in a change of 0.70 eV, against a bar of 0.35 and 1.42 for predicting no change", "least_change_taken_as_resolved": "0.95 eV"}}}, "known_limit": "Our DFT code often warns that a k-mesh, which is shifted off Γ, lacks the crystal's symmetry. For 107 bulk crystals with that warning, the HSE06 gaps were within 0.1 eV of VASP's. Its effect on the slabs is untested.", "warnings": ["HSE06 can miss a magnet's gap by over 1 eV. It makes those of iron(III)'s and chromium(III)'s oxides too wide, and those of manganese(II)'s compounds too narrow.", "Nothing tests how far the two crystals would react in time, or whether this interface could be grown. Other faces, endings or oxygen contents can give very different values."], "caution": "Some of these results are doubtful; see the notes after them.", "substrate": {"formula": "CoCr2O4", "space_group": "Fd-3m", "lattice_lengths_A": [8.302, 8.302, 8.302], "face": "(111)", "cells_in_the_ending": 2, "outer_planes_before_relaxing": "O, Co at 0.7 Å, Cr at 1.3 Å, Co at 1.8 Å", "on_the_relaxed_bare_face": "each element's outermost atom lies at a depth of 0.0 Å for O, 1.1 Å for Cr and 1.2 Å for Co", "hse06_gap_eV": 3.85, "r2scan_rvv10_gap_without_spin_orbit_coupling_eV": 1.65, "spin_orbit_coupling_included": false, "bare_ionisation_energy_eV": 6.65, "bare_electron_affinity_eV": 2.8}, "film": {"formula": "SiC", "space_group": "P6_3mc (6H)", "lattice_lengths_A": [3.074, 3.074, 15.086], "face": "(0001)B", "cells_in_the_ending": 4, "outer_planes_before_relaxing": "C₃, Si₄ at 0.6 Å, C₄ at 2.5 Å", "on_the_relaxed_bare_face": "each element's outermost atom lies at a depth of 0.0 Å for C and 0.1 Å for Si", "note": "The lattice lengths are the unstrained crystal's, and the bare levels the strained film's.", "hse06_gap_eV": 2.91, "r2scan_rvv10_gap_without_spin_orbit_coupling_eV": 2.36, "spin_orbit_coupling_included": false, "bare_ionisation_energy_eV": 6.4, "bare_electron_affinity_eV": 3.48}, "fit": "8 cells of SiC(0001)B on 2 of CoCr₂O₄(111), with [11-20] along [10-1], in 59.7 Å² and 256 atoms; the film is strained by −4.5% and −4.5% in the plane and +0.9% along its normal", "values": {"valence_offset_eV": 1.0, "conduction_offset_eV": 0.07, "work_of_separation_J_per_m2": 3.35, "shortest_distance_across_A": 1.82, "interface_dipole_eV": 0.75, "alignment": "between types I and II, as the two conduction edges are nearly level"}, "standard_errors": {"valence_offset_eV": 0.11, "conduction_offset_eV": 0.11, "interface_dipole_eV": 0.11}, "definitions": {"valence_offset_eV": "The film's valence edge less the substrate's.", "conduction_offset_eV": "The film's conduction edge less the substrate's.", "work_of_separation_J_per_m2": "The energy to part the interface into two relaxed slabs, with the film still strained.", "shortest_distance_across_A": "The shortest distance between an atom of the substrate and one of the film.", "interface_dipole_eV": "How far joining raises the film's levels against the substrate's, from where a common vacuum level puts them.", "standard_errors": "Rough allowances for tied endings, a field in a slab, charge in r²SCAN's bands or a semimetal's gap on the k-mesh. They aren't statistical, and leave out the method's own error."}, "search": ["the learned potential PET-MAD, with D3's dispersion, relaxed 96 placings of 6 pairs of endings, and has a work of separation of 3.29 J/m² for this one", "CoCr₂O₄(111) is made neutral by a partly filled outer plane, and ends, before relaxing and in 2 cells of its face, in O, Co at 0.7 Å, Cr at 1.3 Å, Co at 1.8 Å", "SiC(0001)B is made neutral by a partly filled outer plane, and ends, before relaxing and in 4 cells of its face, in C₃, Si₄ at 0.6 Å, C₄ at 2.5 Å", "the potential has no spin, and was given Zn in place of Co and Ga in place of Cr"], "other_endings": ["in the same DFT with CoCr₂O₄ ending in O, Cr at 1.3 Å, Co₂ at 1.8 Å, O₇ at 2.5 Å, which ranks 0.00 J/m² behind: valence offset +1.01 eV, conduction offset +0.07 eV, dipole +0.75 eV and work of separation 3.35 J/m², with a bare ionisation energy of 6.65 eV for CoCr₂O₄ and Si–O nearest across (its joined cell's furthest atom, of O, moved 0.62 Å; less sure, for a field in a slab, next to no gap in the joined cell, states deep in a bare slab's gap, a rearranged bare slab and the start of a reaction or of mixing)", "in the same DFT with CoCr₂O₄ ending in O, Cr at 1.3 Å, Co₂ at 1.8 Å, O₇ at 2.5 Å and SiC ending in Si, C₄ at 1.9 Å, Si₄ at 2.5 Å, which ranks 0.79 J/m² behind: valence offset +1.06 eV, conduction offset +0.12 eV, dipole −0.44 eV and work of separation 2.61 J/m², with a bare ionisation energy of 6.65 eV for CoCr₂O₄, a bare ionisation energy of 5.15 eV for SiC and C–O nearest across (its joined cell's furthest atom, of Co, moved 3.15 Å; less sure, for a field in a slab, states deep in a bare slab's gap, a rearranged joined cell, a rearranged bare slab and the start of a reaction or of mixing)", "another pair of endings ties with the first, in this ranking or in the potential's alone, so its values could have come first"], "bonding": "shortest distance across 1.82 Å (Si–O, the film's atom first); contacts within 1.17 times their covalent radii and 0.7 Å of both atoms' shortest: Si–O 5.0 per nm² at 1.82–1.85 Å, C–Co 3.4 per nm² at 1.96–2.05 Å, C–Cr 3.4 per nm² at 2.12–2.14 Å, Si–Cr 1.7 per nm² at 2.66 Å", "magnetism": ["bulk CoCr₂O₄ is ferrimagnetic, with 2.6 µB on Co (opposed) and 2.8 µB on Cr and 3.0 µB for each formula unit, which came lowest from 7 collinear starts in VASP's r²SCAN before it was relaxed, by 5 meV for each magnetic atom; longer and non-collinear orders weren't tried, and the real crystal's may differ", "in our DFT code's spheres, which differ from VASP's, its magnetic atoms nearest the interface have 2.2 to 2.4 µB on Co and 2.4 µB on Cr, against 2.3 µB on Co and 2.2 µB on Cr at the bare face; inside the slab they have 2.4 µB on Cr and 2.4 µB on Co", "with spins started as in the bulk, the joined cell has 46.0 µB, and its parts 48.0"], "moments_of_the_structures_atoms_bohr_magnetons": [-0.13, -2.28, 2.17, -2.3, -0.05, -0.05, -0.06, -0.05, -0.09, 0.02, 0.04, 2.38, 2.33, 2.3, 2.31, 2.32, 2.37, -0.03, 0.0, -0.02, -0.04, -0.03, -0.04, -0.05, -0.04, -2.39, -2.37, 2.38, 2.4, -2.38, -2.38, -0.03, -0.03, -0.03, -0.04, -0.03, -0.04, -0.03, -0.04, 2.42, 2.42, 2.41, 2.41, 2.41, 2.41, -0.03, -0.03, -0.03, -0.03, -0.03, -0.03, -0.03, -0.03, -2.38, -2.38, 2.41, 2.41, -2.38, -2.38, -0.03, -0.03, -0.03, -0.03, -0.03, -0.03, -0.03, -0.03, 2.41, 2.41, 2.41, 2.41, 2.41, 2.41, -0.03, -0.03, -0.03, -0.03, -0.03, -0.03, -0.03, -0.03, -2.39, -2.38, 2.38, 2.39, -2.4, -2.39, -0.05, -0.05, -0.05, -0.05, -0.03, -0.04, -0.02, -0.03, 2.17, 2.28, 2.3, 2.37, 2.35, 2.36, 0.03, 0.04, -0.13, -0.15, -0.04, -0.07, -0.05, -2.45, 2.36, -2.25, -0.0, -0.06, 0.0, 0.0, 0.0, 0.0, -0.0, -0.0, -0.0, -0.0, 0.0, 0.0, 0.0, 0.0, -0.0, 0.0, -0.0, -0.0, -0.0, 0.0, -0.0, -0.0, -0.0, 0.0, 0.0, 0.0, -0.0, 0.0, 0.0, 0.0, -0.0, -0.0, 0.0, -0.0, -0.0, -0.0, -0.0, 0.0, -0.0, -0.0, -0.0, -0.0, -0.0, -0.0, -0.0, 0.0, -0.0, -0.0, -0.0, -0.0, -0.0, -0.0, -0.0, -0.0, -0.0, -0.0, -0.0, -0.0, -0.0, -0.0, -0.0, -0.0, -0.0, -0.03, -0.01, -0.01, -0.0, -0.0, 0.0, -0.0, -0.05, -0.4, -0.03, -0.06, 0.0, 0.0, 0.0, 0.0, -0.0, -0.0, -0.0, -0.0, 0.0, 0.0, 0.0, 0.0, -0.0, 0.0, -0.0, -0.0, -0.0, 0.0, -0.0, -0.0, -0.0, 0.0, 0.0, 0.0, -0.0, 0.0, 0.0, 0.0, -0.0, -0.0, 0.0, -0.0, -0.0, -0.0, 0.0, -0.0, -0.0, -0.0, -0.0, -0.0, -0.0, -0.0, 0.0, -0.0, -0.0, -0.0, -0.0, -0.0, -0.0, -0.0, 0.0, -0.0, -0.0, -0.0, -0.0, -0.0, -0.0, -0.0, -0.0, -0.0, -0.02, 0.0, -0.03, -0.0, -0.0, 0.0, 0.0, -0.0, -0.03, -0.03, -0.03], "structure": {"cell_A": [[5.871, 0.0, 0.0], [0.0, 10.168, 0.0], [0.0, 0.0, 57.6]], "symbols": "O Co Cr Co O O O O O O O Cr Cr Cr Cr Cr Cr O O O O O O O O Co Co Cr Cr Co Co O O O O O O O O Cr Cr Cr Cr Cr Cr O O O O O O O O Co Co Cr Cr Co Co O O O O O O O O Cr Cr Cr Cr Cr Cr O O O O O O O O Co Co Cr Cr Co Co O O O O O O O O Cr Cr Cr Cr Cr Cr O O O O O O O Co Cr Co O C Si Si Si Si C C C C Si Si Si Si C C C C Si Si Si Si C C C C Si Si Si Si C C C C Si Si Si Si C C C C Si Si Si Si C C C C Si Si Si Si C C C C Si Si Si Si C C C C Si Si Si Si C C C C Si Si Si Si C C C C Si Si Si Si C C C C Si Si Si Si C C C C Si Si Si Si C C C C Si Si Si Si C C C C Si Si Si Si C C C C Si Si Si Si C C C C Si Si Si Si C C C C Si Si Si Si C C C", "substrate_atoms": 112, "positions_from_the_learned_potential_A": [[2.19, 3.09, 6.7], [1.74, 4.46, 7.91], [2.87, 2.01, 7.92], [5.84, 0.05, 8.74], [4.24, 1.07, 8.86], [1.62, 0.98, 9.01], [2.97, 3.37, 9.27], [1.3, 5.91, 9.03], [0.02, 8.4, 9.1], [0.11, 3.47, 9.26], [3.04, 8.52, 9.17], [1.52, 2.58, 10.33], [4.47, 2.66, 10.2], [0.23, 5.07, 10.33], [4.49, 7.84, 10.24], [1.55, 7.59, 9.91], [2.91, 0.01, 10.17], [3.0, 1.67, 11.23], [5.84, 6.78, 11.15], [4.62, 4.23, 11.39], [1.42, 4.16, 11.52], [0.02, 1.86, 11.36], [1.61, 9.26, 11.33], [4.29, 9.35, 11.4], [2.98, 6.97, 11.27], [3.03, 5.17, 12.01], [0.06, 0.01, 12.04], [0.01, 3.39, 12.66], [2.9, 8.48, 12.58], [5.87, 6.78, 13.17], [2.94, 1.68, 13.2], [1.34, 2.62, 13.87], [4.53, 2.62, 13.87], [0.0, 4.94, 13.87], [4.27, 7.7, 13.87], [1.6, 7.7, 13.87], [2.94, 10.02, 13.87], [2.94, 5.08, 13.98], [0.0, 0.0, 13.98], [4.4, 4.24, 15.02], [1.47, 4.24, 15.02], [2.94, 6.78, 15.02], [1.47, 9.32, 15.02], [4.4, 9.32, 15.02], [0.0, 1.69, 15.02], [0.0, 3.39, 16.06], [2.94, 8.47, 16.06], [1.6, 5.86, 16.17], [4.27, 5.86, 16.17], [2.94, 3.54, 16.17], [4.53, 0.77, 16.17], [1.34, 0.77, 16.17], [0.0, 8.62, 16.17], [0.0, 6.78, 16.82], [2.94, 1.69, 16.82], [2.94, 5.08, 17.42], [0.0, 0.0, 17.42], [2.94, 8.47, 18.02], [0.0, 3.39, 18.02], [4.27, 4.31, 18.67], [1.6, 4.31, 18.67], [2.94, 6.63, 18.67], [1.34, 9.4, 18.67], [4.53, 9.4, 18.67], [0.0, 1.55, 18.67], [0.0, 6.78, 18.77], [2.94, 1.69, 18.77], [1.47, 5.93, 19.81], [4.4, 5.93, 19.81], [0.0, 8.47, 19.81], [4.4, 0.85, 19.81], [1.47, 0.85, 19.81], [2.94, 3.39, 19.81], [2.94, 5.08, 20.85], [0.0, 0.0, 20.85], [4.53, 7.55, 20.96], [1.34, 7.55, 20.96], [0.0, 5.23, 20.96], [1.6, 2.47, 20.96], [4.27, 2.47, 20.96], [2.94, 0.15, 20.96], [2.93, 8.47, 21.67], [0.0, 3.39, 21.66], [5.85, 6.78, 22.23], [2.95, 1.71, 22.21], [0.07, 10.09, 22.83], [3.0, 5.05, 22.81], [1.35, 5.9, 23.37], [4.56, 5.99, 23.47], [0.06, 8.27, 23.5], [4.37, 0.96, 23.37], [1.64, 0.88, 23.49], [2.96, 3.22, 23.47], [2.87, 8.51, 23.65], [0.02, 3.36, 23.63], [4.49, 7.59, 24.85], [1.58, 7.38, 24.56], [3.16, 0.03, 24.52], [1.52, 2.47, 24.65], [4.4, 2.55, 24.66], [0.01, 5.08, 24.61], [0.13, 6.74, 25.64], [2.98, 1.61, 25.61], [4.37, 9.3, 25.61], [2.98, 6.83, 25.67], [4.57, 4.14, 25.84], [1.42, 4.15, 25.72], [5.87, 1.88, 25.84], [2.96, 5.15, 26.56], [0.17, 3.54, 26.96], [5.38, 0.23, 26.7], [4.09, 2.48, 28.83], [4.11, 9.25, 50.9], [4.11, 0.58, 49.73], [2.8, 8.5, 49.73], [1.17, 0.77, 49.15], [5.41, 8.49, 49.74], [1.17, 7.55, 49.41], [2.64, 10.09, 48.81], [4.1, 7.56, 48.81], [5.56, 10.09, 48.81], [1.17, 7.56, 47.14], [2.65, 10.09, 46.97], [4.11, 7.56, 46.97], [5.56, 10.09, 46.97], [5.55, 1.64, 46.36], [4.11, 9.25, 46.32], [2.66, 1.64, 46.36], [1.17, 9.23, 46.36], [5.57, 1.62, 44.47], [4.11, 9.25, 44.47], [2.64, 1.62, 44.47], [1.17, 9.25, 44.47], [1.17, 7.55, 43.8], [2.64, 10.1, 43.8], [4.11, 7.55, 43.8], [5.57, 10.1, 43.8], [1.17, 7.56, 41.93], [2.64, 10.1, 41.93], [4.11, 7.56, 41.93], [5.57, 10.1, 41.93], [4.11, 0.78, 41.26], [2.64, 8.4, 41.26], [1.17, 0.78, 41.26], [5.57, 8.4, 41.26], [4.11, 0.78, 39.4], [2.64, 8.4, 39.4], [1.17, 0.78, 39.4], [5.57, 8.4, 39.4], [5.57, 1.62, 38.73], [4.11, 9.25, 38.73], [2.64, 1.62, 38.73], [1.17, 9.25, 38.73], [5.57, 1.62, 36.86], [4.1, 9.25, 36.86], [2.64, 1.62, 36.86], [1.17, 9.25, 36.86], [4.1, 0.78, 36.18], [2.64, 8.4, 36.18], [1.17, 0.78, 36.18], [5.57, 8.4, 36.18], [4.1, 0.78, 34.32], [2.64, 8.4, 34.32], [1.17, 0.78, 34.32], [5.57, 8.4, 34.32], [1.17, 7.55, 33.66], [2.63, 10.1, 33.64], [4.11, 7.55, 33.64], [5.57, 10.1, 33.66], [1.16, 7.55, 31.78], [2.64, 10.1, 31.74], [4.12, 7.57, 31.74], [5.56, 10.09, 31.78], [5.56, 1.63, 31.16], [4.1, 9.26, 31.12], [2.62, 1.64, 31.08], [1.15, 9.23, 31.12], [5.6, 1.6, 29.3], [4.08, 9.25, 29.17], [2.55, 1.59, 29.11], [1.18, 9.24, 29.22], [2.62, 10.08, 28.61], [4.12, 7.56, 28.64], [5.57, 10.11, 28.62], [1.17, 4.16, 50.9], [1.17, 5.67, 49.73], [5.74, 3.41, 49.73], [4.1, 5.86, 49.15], [2.47, 3.41, 49.74], [4.11, 2.47, 49.41], [5.58, 5.01, 48.81], [1.17, 2.48, 48.81], [2.63, 5.01, 48.81], [4.11, 2.47, 47.14], [5.58, 5.01, 46.97], [1.17, 2.48, 46.97], [2.63, 5.01, 46.97], [2.62, 6.72, 46.36], [1.17, 4.17, 46.32], [5.59, 6.72, 46.36], [4.11, 4.14, 46.36], [2.64, 6.71, 44.47], [1.17, 4.17, 44.47], [5.57, 6.71, 44.47], [4.11, 4.17, 44.47], [4.11, 2.47, 43.8], [5.57, 5.01, 43.8], [1.17, 2.47, 43.8], [2.64, 5.01, 43.8], [4.11, 2.47, 41.93], [5.57, 5.01, 41.93], [1.17, 2.47, 41.93], [2.64, 5.01, 41.93], [1.17, 5.86, 41.26], [5.57, 3.32, 41.26], [4.11, 5.86, 41.26], [2.64, 3.32, 41.26], [1.17, 5.86, 39.4], [5.57, 3.32, 39.4], [4.11, 5.86, 39.4], [2.64, 3.32, 39.4], [2.64, 6.71, 38.73], [1.17, 4.17, 38.73], [5.57, 6.71, 38.73], [4.11, 4.17, 38.73], [2.64, 6.71, 36.86], [1.17, 4.17, 36.86], [5.57, 6.71, 36.86], [4.1, 4.17, 36.86], [1.17, 5.86, 36.18], [5.57, 3.32, 36.18], [4.1, 5.86, 36.18], [2.64, 3.32, 36.18], [1.17, 5.86, 34.32], [5.57, 3.32, 34.32], [4.1, 5.86, 34.32], [2.64, 3.32, 34.32], [4.1, 2.47, 33.66], [5.57, 5.02, 33.66], [1.17, 2.47, 33.66], [2.64, 5.02, 33.67], [4.08, 2.47, 31.78], [5.58, 5.02, 31.79], [1.17, 2.47, 31.79], [2.65, 5.02, 31.8], [2.63, 6.71, 31.13], [1.19, 4.17, 31.19], [5.59, 6.7, 31.09], [4.11, 4.16, 31.14], [2.69, 6.71, 29.23], [1.21, 4.19, 29.32], [5.59, 6.69, 29.13], [4.12, 4.25, 29.27], [5.63, 4.94, 28.6], [1.1, 2.55, 28.62], [2.64, 5.01, 28.6]], "relaxed_positions_A": [[2.19, 3.09, 6.7], [1.74, 4.46, 7.91], [2.87, 2.01, 7.92], [5.84, 0.05, 8.74], [4.24, 1.07, 8.86], [1.62, 0.98, 9.01], [2.97, 3.37, 9.27], [1.3, 5.91, 9.03], [0.02, 8.4, 9.1], [0.11, 3.47, 9.26], [3.04, 8.52, 9.17], [1.52, 2.58, 10.33], [4.47, 2.66, 10.2], [0.23, 5.07, 10.33], [4.49, 7.84, 10.24], [1.55, 7.59, 9.91], [2.91, 0.01, 10.17], [3.0, 1.67, 11.23], [5.84, 6.78, 11.15], [4.62, 4.23, 11.39], [1.42, 4.16, 11.52], [0.02, 1.86, 11.36], [1.61, 9.26, 11.33], [4.29, 9.35, 11.4], [2.98, 6.97, 11.27], [3.03, 5.17, 12.01], [0.06, 0.01, 12.04], [0.01, 3.39, 12.66], [2.9, 8.48, 12.58], [5.87, 6.78, 13.17], [2.94, 1.68, 13.2], [1.34, 2.62, 13.87], [4.53, 2.62, 13.87], [0.0, 4.94, 13.87], [4.27, 7.7, 13.87], [1.6, 7.7, 13.87], [2.94, 10.02, 13.87], [2.94, 5.08, 13.98], [0.0, 0.0, 13.98], [4.4, 4.24, 15.02], [1.47, 4.24, 15.02], [2.94, 6.78, 15.02], [1.47, 9.32, 15.02], [4.4, 9.32, 15.02], [0.0, 1.69, 15.02], [0.0, 3.39, 16.06], [2.94, 8.47, 16.06], [1.6, 5.86, 16.17], [4.27, 5.86, 16.17], [2.94, 3.54, 16.17], [4.53, 0.77, 16.17], [1.34, 0.77, 16.17], [0.0, 8.62, 16.17], [0.0, 6.78, 16.82], [2.94, 1.69, 16.82], [2.94, 5.08, 17.42], [0.0, 0.0, 17.42], [2.94, 8.47, 18.02], [0.0, 3.39, 18.02], [4.27, 4.31, 18.67], [1.6, 4.31, 18.67], [2.94, 6.63, 18.67], [1.34, 9.4, 18.67], [4.53, 9.4, 18.67], [0.0, 1.55, 18.67], [0.0, 6.78, 18.77], [2.94, 1.69, 18.77], [1.47, 5.93, 19.81], [4.4, 5.93, 19.81], [0.0, 8.47, 19.81], [4.4, 0.85, 19.81], [1.47, 0.85, 19.81], [2.94, 3.39, 19.81], [2.94, 5.08, 20.85], [0.0, 0.0, 20.85], [4.53, 7.55, 20.96], [1.34, 7.55, 20.96], [0.0, 5.23, 20.96], [1.6, 2.47, 20.96], [4.27, 2.47, 20.96], [2.94, 0.15, 20.96], [2.94, 8.47, 21.65], [-0.0, 3.39, 21.62], [5.86, 6.79, 22.21], [2.93, 1.7, 22.2], [0.03, 10.13, 22.83], [2.96, 5.08, 22.81], [1.34, 5.99, 23.43], [4.54, 6.02, 23.45], [0.02, 8.29, 23.48], [4.29, 0.93, 23.41], [1.62, 0.9, 23.47], [2.93, 3.24, 23.43], [2.91, 8.48, 23.62], [0.01, 3.4, 23.56], [4.41, 7.62, 24.7], [1.5, 7.48, 24.61], [3.07, 0.04, 24.58], [1.49, 2.51, 24.61], [4.39, 2.56, 24.59], [-0.02, 5.09, 24.61], [0.03, 6.77, 25.6], [2.97, 1.68, 25.56], [4.41, 9.3, 25.56], [2.94, 6.8, 25.61], [4.49, 4.17, 25.72], [1.32, 4.15, 25.74], [5.86, 1.87, 25.72], [2.9, 5.09, 26.46], [0.03, 3.45, 26.97], [5.46, 0.22, 26.59], [4.17, 2.49, 28.7], [4.15, 9.24, 50.83], [4.15, 0.58, 49.66], [2.84, 8.49, 49.66], [1.21, 0.77, 49.08], [5.45, 8.49, 49.66], [1.21, 7.55, 49.34], [2.68, 10.08, 48.74], [4.14, 7.56, 48.74], [5.6, 10.08, 48.74], [1.21, 7.55, 47.07], [2.69, 10.08, 46.89], [4.14, 7.56, 46.89], [5.6, 10.08, 46.89], [5.59, 1.63, 46.29], [4.14, 9.24, 46.24], [2.7, 1.63, 46.29], [1.21, 9.22, 46.29], [5.61, 1.62, 44.4], [4.15, 9.24, 44.4], [2.68, 1.62, 44.4], [1.21, 9.24, 44.4], [1.21, 7.55, 43.72], [2.68, 10.09, 43.72], [4.15, 7.55, 43.72], [5.61, 10.09, 43.72], [1.21, 7.55, 41.86], [2.68, 10.09, 41.86], [4.15, 7.55, 41.86], [5.61, 10.09, 41.86], [4.15, 0.77, 41.19], [2.68, 8.4, 41.19], [1.21, 0.77, 41.19], [5.61, 8.4, 41.19], [4.14, 0.77, 39.32], [2.68, 8.4, 39.32], [1.21, 0.77, 39.32], [5.61, 8.4, 39.32], [5.61, 1.62, 38.65], [4.14, 9.24, 38.65], [2.68, 1.62, 38.65], [1.21, 9.24, 38.65], [5.61, 1.62, 36.78], [4.14, 9.24, 36.78], [2.68, 1.62, 36.78], [1.21, 9.24, 36.78], [4.14, 0.77, 36.11], [2.68, 8.4, 36.11], [1.21, 0.77, 36.11], [5.61, 8.4, 36.11], [4.14, 0.77, 34.24], [2.68, 8.4, 34.24], [1.21, 0.77, 34.24], [5.61, 8.4, 34.24], [1.21, 7.55, 33.59], [2.67, 10.09, 33.57], [4.15, 7.55, 33.57], [5.61, 10.09, 33.58], [1.21, 7.55, 31.72], [2.68, 10.09, 31.68], [4.16, 7.56, 31.68], [5.61, 10.08, 31.7], [5.61, 1.62, 31.07], [4.15, 9.24, 31.04], [2.68, 1.62, 30.98], [1.21, 9.23, 31.03], [5.67, 1.59, 29.22], [4.12, 9.29, 29.13], [2.6, 1.58, 29.04], [1.24, 9.29, 29.14], [2.68, 10.07, 28.46], [4.16, 7.56, 28.66], [5.61, 10.1, 28.52], [1.21, 4.15, 50.83], [1.21, 5.66, 49.66], [5.78, 3.4, 49.66], [4.14, 5.85, 49.08], [2.51, 3.4, 49.66], [4.14, 2.46, 49.34], [5.62, 5.0, 48.74], [1.21, 2.47, 48.74], [2.67, 5.0, 48.74], [4.14, 2.46, 47.07], [5.62, 5.0, 46.89], [1.21, 2.47, 46.89], [2.67, 5.0, 46.89], [2.66, 6.71, 46.29], [1.21, 4.16, 46.24], [5.63, 6.71, 46.29], [4.14, 4.13, 46.29], [2.68, 6.7, 44.4], [1.21, 4.16, 44.4], [5.61, 6.7, 44.4], [4.15, 4.16, 44.4], [4.15, 2.46, 43.72], [5.61, 5.0, 43.72], [1.21, 2.46, 43.72], [2.68, 5.0, 43.72], [4.15, 2.46, 41.86], [5.61, 5.01, 41.86], [1.21, 2.46, 41.86], [2.68, 5.01, 41.86], [1.21, 5.85, 41.19], [5.61, 3.31, 41.19], [4.15, 5.85, 41.19], [2.68, 3.31, 41.19], [1.21, 5.85, 39.32], [5.61, 3.31, 39.32], [4.14, 5.85, 39.32], [2.68, 3.31, 39.32], [2.68, 6.7, 38.65], [1.21, 4.16, 38.65], [5.61, 6.7, 38.65], [4.14, 4.16, 38.65], [2.68, 6.7, 36.78], [1.21, 4.16, 36.78], [5.61, 6.7, 36.78], [4.14, 4.16, 36.78], [1.21, 5.85, 36.11], [5.61, 3.31, 36.11], [4.14, 5.85, 36.11], [2.68, 3.31, 36.11], [1.21, 5.85, 34.24], [5.61, 3.31, 34.24], [4.14, 5.85, 34.24], [2.68, 3.31, 34.24], [4.14, 2.46, 33.58], [5.61, 5.01, 33.59], [1.21, 2.46, 33.58], [2.68, 5.01, 33.59], [4.13, 2.46, 31.7], [5.63, 5.01, 31.71], [1.23, 2.46, 31.7], [2.68, 5.01, 31.73], [2.67, 6.7, 31.06], [1.23, 4.16, 31.09], [5.63, 6.7, 31.02], [4.15, 4.16, 31.06], [2.65, 6.68, 29.18], [1.25, 4.17, 29.22], [5.68, 6.65, 29.1], [4.15, 4.25, 29.2], [5.66, 4.94, 28.49], [1.16, 2.52, 28.5], [2.68, 5.01, 28.5]], "largest_force_eV_per_A": 0.049}, "notes_on_the_results": {"warnings": ["The slab of CoCr₂O₄ carries a field, by which its levels are put 0.20 eV higher at the interface than in its middle. The values are less sure for that.", "Alone, the slab of CoCr₂O₄ has states deep in its gap, as a face that isn't fully reconstructed does. Its bare levels, the dipole and the work may therefore be far from a real surface's, and so may the line-up where the crystals hardly bond.", "The slab of SiC carries a field, by which its levels are put 0.71 eV higher at the interface than in its middle. The values are less sure for that.", "Alone, the slab of SiC has states deep in its gap, as a face that isn't fully reconstructed does. Its bare levels, the dipole and the work may therefore be far from a real surface's, and so may the line-up where the crystals hardly bond.", "The joined cell has next to no gap in r²SCAN, so the offsets depend on how the states there are filled.", "The joined cell has rearranged, moving an atom of Co in CoCr₂O₄ by 3.1 Å, and another search could end elsewhere.", "The crystals have begun to react or mix, and the values include that. These atoms have lost at least half of their shortest bonds to their own crystal, and are bonded to the other: 1 O of CoCr₂O₄ (from Cr to Si).", "Alone, the slab of CoCr₂O₄ has rearranged, moving an atom of Co by 2.2 Å. Its bare levels are that slab's, and the work is measured against it."]}, "run_times": ["structure search with the learned potential PET-MAD and D3 (256 atoms): 1,813 s on 16 vCPUs (AMD EPYC).", "r²SCAN+rVV10 potentials and edges of a bulk crystal in our DFT code, 2 runs (12 to 14 atoms): 10 to 11 s each on 16 vCPUs (AMD EPYC).", "HSE06 band edges of a bulk crystal in our DFT code, 2 runs (12 to 14 atoms): 13 to 33 s each on 16 vCPUs (AMD EPYC, Intel Xeon).", "r²SCAN+rVV10 relaxation of a slab in our DFT code, 7 runs (256 atoms): 1,986 to 3,997 s each on 60 vCPUs (Intel Xeon).", "r²SCAN+rVV10 single point of a slab in our DFT code, 3 runs (256 atoms): 597 to 1,020 s each on 60 vCPUs (Intel Xeon).", "r²SCAN+rVV10 relaxation of a slab in our DFT code, 5 runs (112 to 144 atoms): 180 to 2,680 s each on 16 vCPUs (AMD EPYC, Intel Xeon).", "r²SCAN+rVV10 single point of a slab in our DFT code, 4 runs (112 to 144 atoms): 46 to 439 s each on 16 vCPUs (Intel Xeon)."]}